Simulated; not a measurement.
{"formula": "BaNbF7", "space_group": "Pa-3", "property": "Bader charges", "method": {"name": "r²SCAN, with Bader's analysis of the density", "program": "our DFT code", "known_error": "In our tests on over 100 crystals, our DFT code's and VASP's mean charges of an element differed by 0.01 e in the median, and by about 0.3 e at most, in perchlorates, where our DFT code's match a calculation with all the electrons."}, "notes": ["Sites are numbered by element in the order of the structure's list, and are given only where an element's atoms differ by 0.05 e or more.", "A Bader charge is not an oxidation state: in a salt it's usually smaller, and in an alloy it also counts how the atoms share the space.", "Our own script averages the atoms' charges, and gives any maximum of the density on a bond between two like atoms of a non-metal or metalloid to those atoms.", "The remaining notes are on the crystal's structure and ground state.", "The gap of a halide in r²SCAN is typically 25 to 35% too narrow, by our tests."], "values": {"mean_charges_e": {"Ba": 1.79, "Nb": 3.15, "F": -0.71}, "charges_of_unlike_sites_e": {"F1": -0.68, "F2": -0.74, "F3": -0.68}, "mean_basin_volumes_Å3": {"Ba": 22.8, "Nb": 8.4, "F": 12.9}}, "structure": {"cell": {"a": 9.902}, "sites": [["Ba", "4a", 0, 0, 0], ["Ba", "4b", 0.5, 0.5, 0.5], ["Nb", "8c", 0.2231, 0.2231, 0.2231], ["F", "8c", 0.3352, 0.3352, 0.3352], ["F", "24d", 0.0522, 0.117, 0.2555], ["F", "24d", 0.1001, 0.1355, 0.7738]], "relaxed_in": "r²SCAN", "starting_structure": "a guess, made by putting other elements into another crystal's structure, and relaxing or resizing it with learned potentials"}, "ground_state": {"method": "r²SCAN", "program": "our DFT code", "energy_above_hull_meV_per_atom": 0, "magnetic_order": "none"}, "run_times": {"this_property": ["Our DFT code, r²SCAN single point with Bader charges (72 atoms, 54 k-points): 48 s on 16 vCPUs (Intel Xeon)."]}}